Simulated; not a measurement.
{"series": "Core-level shifts of the host's atoms around a guest on a site of O next to N on a site of O in rhombohedral LaAlO₃", "what_changes": "the guest and the charge, and with them at times the shape or the kind of site", "about": "These values are gathered from the members' own records, and the series may have further members that aren't given here. A pair of members is compared in the methods that have both. The methods disagree on it if two put it in opposite orders, each by more than any stated margin, and it's otherwise too close to tell if one is within that margin. Signs are counted likewise. A percentage is null where the mean size is within the margin. Agreement between methods doesn't show that they're right.", "quantities": [{"quantity": "the Al 2p shift of the defect's own Al, or else of the one whose bonds it changes most, or if our count of bonds finds none, of the one within 5.5 Å that has the largest initial-state shift, against its own site in the perfect crystal (or, if it's on none, the mean of the sites), in eV", "methods_and_checks": ["Each is a ΔSCF shift in VASP, with a whole core hole, on r²SCAN's structure in a cell of 160 sites, and is positive for a higher binding energy. A small v is a vacancy. This method missed its lab check: r²SCAN's shifts of hosts' atoms were a mean 56% off those measured for the same bonds at surfaces, at interfaces and in films, mostly too large at charged defects and too small at neutral ones, and its shifts of guests were 89% off. That of Si–H in silicon had the wrong sign, and no metal's line was checked. In our tests on a few gas molecules, the frozen core of this PAW file for Al put two Al 2p shifts a mean 0.15 eV (12%) off all-electron ΔSCF's in PySCF."], "members": [{"member": "F_O–N_O(0)", "note": "The Al is on or near a site of its own, 1.9 Å from the nearest part of the defect, and has 4 O at 1.83 to 1.90 Å, 1 N at 1.88 Å and 1 F at 2.08 Å. Another Al's initial-state shift in r²SCAN is the other way, +0.28 eV against this one's -0.14.", "r²SCAN": -0.23, "HSE06": -0.24, "PBEsol": -0.21}, {"member": "N_O–N_O(0)", "note": "The Al is on or near a site of its own, 1.9 Å from the nearest part of the defect, and has 4 O at 1.81 to 1.97 Å and 2 N at 1.86 to 1.89 Å.", "r²SCAN": -0.82, "HSE06": -0.84, "PBEsol": -0.76}], "agreement": {"margin": 0.1, "all methods": {"on_each_member's_sign": {"agree": 2, "disagree": 0}, "on_each_pair's_order": {"agree": 1, "disagree": 0}}, "HSE06 against r²SCAN": {"on_each_member's_sign": {"agree": 2, "disagree": 0}, "on_each_pair's_order": {"agree": 1, "disagree": 0}, "mean_difference": -0.015, "mean_absolute_difference_as_percent_of_the_mean_size": 2.9, "mean_absolute_difference_in_changes_between_members_as_percent_of_their_mean_size": 1.7}, "PBEsol against r²SCAN": {"on_each_member's_sign": {"agree": 2, "disagree": 0}, "on_each_pair's_order": {"agree": 1, "disagree": 0}, "mean_difference": 0.04, "mean_absolute_difference_as_percent_of_the_mean_size": 7.6, "mean_absolute_difference_in_changes_between_members_as_percent_of_their_mean_size": 6.8}}}]}